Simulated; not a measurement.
{"series": "Thermal ALD on IrAl(110) from Ir(acac)(CO)2", "what_changes": "the co-reactant", "about": "These values are gathered from the members' own records, and the series may have further members that aren't given here. A pair of members is compared in the methods that have both. The methods disagree on it if two put it in opposite orders, each by more than any stated margin, and it's otherwise too close to tell if one is within that margin. Signs are counted likewise. A percentage is null where the mean size is within the margin. Agreement between methods doesn't show that they're right.", "quantities": [{"quantity": "the lowest temperature at which the film grows, limited or not, in K", "methods_and_checks": ["Our own mean-field simulations of thermal ALD on one face of the film, every 25 °C from 50 to 650 °C, with rate constants from plane-wave DFT: rev-vdW-DF2's structures and vibrations, and each functional's single points. The model has only the film's own surface and buries free carbon only where a quantity says so, so it can miss the decomposition that ends a real window. It assumes that by-products never return, so that an uphill cycle can run, that a dose of Si or B limits itself, and that just one layer of a compound film can react in a cycle, and mixes freely. It also assumes that H and a co-reactant's own species don't crowd the precursor's, though in DFT's layers they do. Many windows rest on that, so a note gives rev-vdW-DF2's value with shared crowding where it differs. Each cycle has its own list of steps, whose choice can change a carbon-bearing precursor's growth hundreds of times, and decide whether there is any. A full layer can jam, since a step's products need their whole size in it, which can give a false lack of growth. Growth can be very sensitive to those sizes: making one residue 7% smaller cut one cycle's a hundredfold, and giving fragments that differ only in H their own sizes, in place of one, moved some onsets by over 200 K, in several functionals alike. Growth counts as the film's where it's near its composition, the precursor doesn't go on depositing with its residues, and no one foreign solid stays favoured, with over one atom a nm² of its foreign elements on the face, through all the doses (in unlimited growth, the precursor's) of the last cycle, or of most of the last ones where they swing. One usually is after some dose, so a real film may be impure. Growth doesn't count as self-limited where a longer dose of the precursor, or of a co-reactant with Al or Zn, was found to raise the deposit steeply, to several layers. All four functionals put every checked deposition from a halide, a carbonyl or RuO4 too far uphill, by about half of its enthalpy's mean size, so a lack of growth, or etching, may be false even where they agree. This model missed our pass mark against published processes (70% of each outcome right, and temperatures within 50 K, better than guessing their median and 75% in order). So did an earlier version, whose cases guided its changes. It ran at its own doses, on flat faces, and is fitted to no case, but wasn't built blind to any. Growth counted, self-limited or not, at any temperature that the paper tried, unless one foreign solid stayed favoured. The figures are rev-vdW-DF2's. Its new cases are too few for a pass. Of 6 processes that grew the metal, it grew it in 3, but all of those are just old cases with one more dose. In 6 that grew an oxide or a nitride, it grew no metal, but nothing else either. For 7 precursors, its temperatures of decomposition were a mean 219 K from the published ones (42% of the absolute temperature; +162 K with its sign), or 120 K (23%; +40 K) if their carbon can become graphite, against 85 K for guessing their median. Many of the published ones are only upper bounds, and one is disputed. On the old cases, which are no test of the changes, it grew the metal in 19 of the 24 that did (RPBE in 4, and rev-vdW-DF2 in 2 if every adsorbate crowds every other), and wrongly in 3 of the 11 that didn't. It was off by 78 K (16%; +58 K) in 18 lowest reported temperatures of growth, against 47 K for guessing, and by 267 K (50%; +255 K) in 8 of decomposition, or 126 K (24%; +37 K) with graphite, against 86 K. Temperatures outside 50 to 650 °C count as those ends, and without graphite 9 of the 15 precursors didn't decompose below 650 °C. Most of the processes that grew the metal burn the ligands of Ru, Rh or Ir, and none confirms the model's growth from a chloride, or of a silicide or an aluminide. The model also missed our pass mark on published processes for Co, Cu, Ni, Pt, W and four nitrides, with no silicide or aluminide among them. They were listed beforehand, but the model was then changed after runs on closely related cycles, and a few weren't calculated. In rev-vdW-DF2 it grew the metal in 13 of 15 that did (7 if every adsorbate crowds every other, and 4 in RPBE), though two of those were only a Cu precursor's own decomposition. The count stayed at 13 until more of nitrogen's steps were added, which made it 14, but that came after these results had been seen, so the gain is no test. It grew the metal in just 2 of 12 more that had been set aside as poorer tests. It grew a conducting nitride in 2 of 10 that did, and only from 450 °C. Of 28 that gave an oxide, another nitride or nothing, it wrongly grew the conductor in 11 (4 with that crowding), and nothing in 14. With O₂ or O₃ as the only co-reactant, all 12 processes of Co, Cu, Ni and W really gave oxides, but it gave the metal in 7. It was off by a mean 122 K (23% of the absolute temperature; +89 K with its sign) in 11 lowest reported temperatures of growth, most of all on the nitrides, against 79 K for guessing their median. In 11 temperatures of decomposition, many only bounds and none on Cu or Ni, it was off by 264 K (51%; +264 K), or 135 K (26%; +84 K) with graphite, against 66 K. Those figures count as 650 °C the 2 that didn't grow below that, and the 7 that didn't decompose (1 with graphite)."], "members": [{"member": "Al(C2H5)3", "note": "None up to 923 K in rev-vdW-DF2, r²SCAN+rVV10, optB88-vdW and RPBE. Any metal from the precursor by itself grows at this compound face's rates, though it would soon cover the face, so such growth may be false. The precursor's carbon has no sink in the model's main runs, so any that stays shuts the face, and limits the growth by assumption. A lack of deposition by the precursor alone, or a window's upper end, is therefore no sign that it's stable. In the other limit, if its carbon can also become graphite with no barrier, which may be too easy, the precursor alone still stops up to 650 °C in rev-vdW-DF2. Other residues, or fragments that don't reach bare C, can still shut the face, so that is no sign of stability either."}, {"member": "Al(CH3)2Cl and then H2", "note": "None up to 923 K in rev-vdW-DF2. With shared crowding, 498 K. The cycles already deposit from 523 K in optB88-vdW (solid Al2O3) and 498 K in RPBE (solid Al2O3), and only the favouring of that solid keeps this from counting. How much of it would form wasn't calculated. Any metal from the precursor by itself grows at this compound face's rates, though it would soon cover the face, so such growth may be false. The precursor's carbon has no sink in the model's main runs, so any that stays shuts the face, and limits the growth by assumption. A lack of deposition by the precursor alone, or a window's upper end, is therefore no sign that it's stable. In the other limit, if its carbon can also become graphite with no barrier, which may be too easy, the precursor alone still stops up to 650 °C in rev-vdW-DF2. Other residues, or fragments that don't reach bare C, can still shut the face, so that is no sign of stability either. No calculated solid limits how fast AlHCl2 can leave, so that volatility is assumed.", "r²SCAN+rVV10": 773.0, "optB88-vdW": 673.0, "RPBE": 573.0}, {"member": "Al(CH3)3", "note": "None up to 923 K in rev-vdW-DF2, r²SCAN+rVV10, optB88-vdW and RPBE. Any metal from the precursor by itself grows at this compound face's rates, though it would soon cover the face, so such growth may be false. The precursor's carbon has no sink in the model's main runs, so any that stays shuts the face, and limits the growth by assumption. A lack of deposition by the precursor alone, or a window's upper end, is therefore no sign that it's stable. In the other limit, if its carbon can also become graphite with no barrier, which may be too easy, the precursor alone still stops up to 650 °C in rev-vdW-DF2. Other residues, or fragments that don't reach bare C, can still shut the face, so that is no sign of stability either."}, {"member": "Al(CH3)3 and then H2", "note": "None up to 923 K in rev-vdW-DF2, r²SCAN+rVV10, optB88-vdW and RPBE. The cycles already deposit from 673 K in RPBE (solid C), and only the favouring of that solid keeps this from counting. How much of it would form wasn't calculated. Any metal from the precursor by itself grows at this compound face's rates, though it would soon cover the face, so such growth may be false. The precursor's carbon has no sink in the model's main runs, so any that stays shuts the face, and limits the growth by assumption. A lack of deposition by the precursor alone, or a window's upper end, is therefore no sign that it's stable. In the other limit, if its carbon can also become graphite with no barrier, which may be too easy, the precursor alone still stops up to 650 °C in rev-vdW-DF2. Other residues, or fragments that don't reach bare C, can still shut the face, so that is no sign of stability either."}, {"member": "Al(CH3CH(CH2)CH3)3", "note": "None up to 923 K in rev-vdW-DF2, r²SCAN+rVV10, optB88-vdW and RPBE. Any metal from the precursor by itself grows at this compound face's rates, though it would soon cover the face, so such growth may be false. The precursor's carbon has no sink in the model's main runs, so any that stays shuts the face, and limits the growth by assumption. A lack of deposition by the precursor alone, or a window's upper end, is therefore no sign that it's stable. In the other limit, if its carbon can also become graphite with no barrier, which may be too easy, the precursor alone still stops up to 650 °C in rev-vdW-DF2. Other residues, or fragments that don't reach bare C, can still shut the face, so that is no sign of stability either."}, {"member": "Al(N(CH3)2)3 and then H2", "note": "None up to 923 K in r²SCAN+rVV10 and optB88-vdW. With shared crowding, 798 K. The cycles already deposit from 498 K in rev-vdW-DF2 (solid Al2O3), 598 K in r²SCAN+rVV10 (solid Al2O3) and 498 K in optB88-vdW (solid Al2O3), and only the favouring of that solid keeps this from counting. How much of it would form wasn't calculated. At 350 °C rev-vdW-DF2 favours solid C after Ir(acac)(CO)2, by 1.04 eV an atom; and C after Al(N(CH3)2)3, by 1.20 eV an atom. The model keeps such atoms on top, for another dose to remove, so a real film may be less pure, or that solid. Any metal from the precursor by itself grows at this compound face's rates, though it would soon cover the face, so such growth may be false. The precursor's carbon has no sink in the model's main runs, so any that stays shuts the face, and limits the growth by assumption. A lack of deposition by the precursor alone, or a window's upper end, is therefore no sign that it's stable. In the other limit, if its carbon can also become graphite with no barrier, which may be too easy, the precursor alone still stops up to 650 °C in rev-vdW-DF2. Other residues, or fragments that don't reach bare C, can still shut the face, so that is no sign of stability either. At 300 °C in r²SCAN+rVV10, where no growth is given, Ir starts to deposit within 200 more cycles, though perhaps not as the pure film. A functional was run so long at one temperature at most, so growth may start late at others too. At 225 to 250 and 300 °C in rev-vdW-DF2; 275, 325 and 375 °C in r²SCAN+rVV10; 250 to 275 °C in optB88-vdW the cycles don't settle, but swing, and their mean is given. Such swings need the model's uniform layer, and may not be real.", "rev-vdW-DF2": 598.0, "RPBE": 848.0}, {"member": "AlCl3 and then H2", "note": "None up to 923 K in optB88-vdW and RPBE. With shared crowding, none. The cycles already deposit from 598 K in optB88-vdW (solid Al2O3), and only the favouring of that solid keeps this from counting. How much of it would form wasn't calculated. At 350 °C, in most or all of the last cycles, rev-vdW-DF2 favours solid C after Ir(acac)(CO)2, by 1.08 eV an atom; and C after AlCl3, by 1.09 eV an atom. The model keeps such atoms on top, for another dose to remove, so a real film may be less pure, or that solid. Any metal from the precursor by itself grows at this compound face's rates, though it would soon cover the face, so such growth may be false. The precursor's carbon has no sink in the model's main runs, so any that stays shuts the face, and limits the growth by assumption. A lack of deposition by the precursor alone, or a window's upper end, is therefore no sign that it's stable. In the other limit, if its carbon can also become graphite with no barrier, which may be too easy, the precursor alone still stops up to 650 °C in rev-vdW-DF2. Other residues, or fragments that don't reach bare C, can still shut the face, so that is no sign of stability either. At 325 to 400 °C in rev-vdW-DF2; 375 °C in r²SCAN+rVV10; 350 to 375 °C in optB88-vdW the cycles don't settle, but swing, and their mean is given. Such swings need the model's uniform layer, and may not be real.", "rev-vdW-DF2": 573.0, "r²SCAN+rVV10": 623.0}, {"member": "AlH(CH3)2", "note": "None up to 923 K in rev-vdW-DF2, r²SCAN+rVV10, optB88-vdW and RPBE. Any metal from the precursor by itself grows at this compound face's rates, though it would soon cover the face, so such growth may be false. The precursor's carbon has no sink in the model's main runs, so any that stays shuts the face, and limits the growth by assumption. A lack of deposition by the precursor alone, or a window's upper end, is therefore no sign that it's stable. In the other limit, if its carbon can also become graphite with no barrier, which may be too easy, the precursor alone still stops up to 650 °C in rev-vdW-DF2. Other residues, or fragments that don't reach bare C, can still shut the face, so that is no sign of stability either."}, {"member": "AlH3(N(CH3)3)", "note": "None up to 923 K in rev-vdW-DF2, r²SCAN+rVV10, optB88-vdW and RPBE. Any metal from the precursor by itself grows at this compound face's rates, though it would soon cover the face, so such growth may be false. The precursor's carbon has no sink in the model's main runs, so any that stays shuts the face, and limits the growth by assumption. A lack of deposition by the precursor alone, or a window's upper end, is therefore no sign that it's stable. In the other limit, if its carbon can also become graphite with no barrier, which may be too easy, the precursor alone still stops up to 650 °C in rev-vdW-DF2. Other residues, or fragments that don't reach bare C, can still shut the face, so that is no sign of stability either."}, {"member": "AlI3 and then H2", "note": "With shared crowding, 598 K. The cycles already deposit from 448 K in rev-vdW-DF2 (solid Al2O3), 398 K in optB88-vdW (solid Al2O3) and 498 K in RPBE (solid Al2O3), and only the favouring of that solid keeps this from counting. How much of it would form wasn't calculated. At 275 °C rev-vdW-DF2 favours solid Al2O3 after Ir(acac)(CO)2, by 1.16 eV an atom; and C after AlI3, by 0.92 eV an atom. The model keeps such atoms on top, for another dose to remove, so a real film may be less pure, or that solid. Any metal from the precursor by itself grows at this compound face's rates, though it would soon cover the face, so such growth may be false. The precursor's carbon has no sink in the model's main runs, so any that stays shuts the face, and limits the growth by assumption. A lack of deposition by the precursor alone, or a window's upper end, is therefore no sign that it's stable. In the other limit, if its carbon can also become graphite with no barrier, which may be too easy, the precursor alone still stops up to 650 °C in rev-vdW-DF2. Other residues, or fragments that don't reach bare C, can still shut the face, so that is no sign of stability either. ", "rev-vdW-DF2": 498.0, "r²SCAN+rVV10": 573.0, "optB88-vdW": 748.0, "RPBE": 598.0}], "agreement": {"all methods but RPBE": {"on_each_member's_sign": {"agree": 3, "disagree": 0}, "on_each_pair's_order": {"agree": 1, "disagree": 1}}, "all methods": {"on_each_member's_sign": {"agree": 4, "disagree": 0}, "on_each_pair's_order": {"agree": 2, "disagree": 1}}, "rev-vdW-DF2 against r²SCAN+rVV10": {"on_each_member's_sign": {"agree": 2, "disagree": 0}, "on_each_pair's_order": {"agree": 1, "disagree": 0}, "mean_difference": -62.5, "mean_absolute_difference_as_percent_of_the_mean_size": 10.5, "mean_absolute_difference_in_changes_between_members_as_percent_of_their_mean_size": 50.0}, "optB88-vdW against r²SCAN+rVV10": {"on_each_member's_sign": {"agree": 2, "disagree": 0}, "on_each_pair's_order": {"agree": 0, "disagree": 1}, "mean_difference": 37.5, "mean_absolute_difference_as_percent_of_the_mean_size": 20.4, "mean_absolute_difference_in_changes_between_members_as_percent_of_their_mean_size": 137.5}, "RPBE against r²SCAN+rVV10": {"on_each_member's_sign": {"agree": 2, "disagree": 0}, "on_each_pair's_order": {"agree": 0, "disagree": 0, "too_close_to_tell": 1}, "mean_difference": -87.5, "mean_absolute_difference_as_percent_of_the_mean_size": 16.7, "mean_absolute_difference_in_changes_between_members_as_percent_of_their_mean_size": 112.5}}}, {"quantity": "the width of the film's window of self-limited growth up to 400 °C, in K (25 for each temperature in it)", "methods_and_checks": ["Our own mean-field simulations of thermal ALD on one face of the film, every 25 °C from 50 to 650 °C, with rate constants from plane-wave DFT: rev-vdW-DF2's structures and vibrations, and each functional's single points. The model has only the film's own surface and buries free carbon only where a quantity says so, so it can miss the decomposition that ends a real window. It assumes that by-products never return, so that an uphill cycle can run, that a dose of Si or B limits itself, and that just one layer of a compound film can react in a cycle, and mixes freely. It also assumes that H and a co-reactant's own species don't crowd the precursor's, though in DFT's layers they do. Many windows rest on that, so a note gives rev-vdW-DF2's value with shared crowding where it differs. Each cycle has its own list of steps, whose choice can change a carbon-bearing precursor's growth hundreds of times, and decide whether there is any. A full layer can jam, since a step's products need their whole size in it, which can give a false lack of growth. Growth can be very sensitive to those sizes: making one residue 7% smaller cut one cycle's a hundredfold, and giving fragments that differ only in H their own sizes, in place of one, moved some onsets by over 200 K, in several functionals alike. Growth counts as the film's where it's near its composition, the precursor doesn't go on depositing with its residues, and no one foreign solid stays favoured, with over one atom a nm² of its foreign elements on the face, through all the doses (in unlimited growth, the precursor's) of the last cycle, or of most of the last ones where they swing. One usually is after some dose, so a real film may be impure. Growth doesn't count as self-limited where a longer dose of the precursor, or of a co-reactant with Al or Zn, was found to raise the deposit steeply, to several layers. All four functionals put every checked deposition from a halide, a carbonyl or RuO4 too far uphill, by about half of its enthalpy's mean size, so a lack of growth, or etching, may be false even where they agree. This model missed our pass mark against published processes (70% of each outcome right, and temperatures within 50 K, better than guessing their median and 75% in order). So did an earlier version, whose cases guided its changes. It ran at its own doses, on flat faces, and is fitted to no case, but wasn't built blind to any. Growth counted, self-limited or not, at any temperature that the paper tried, unless one foreign solid stayed favoured. The figures are rev-vdW-DF2's. Its new cases are too few for a pass. Of 6 processes that grew the metal, it grew it in 3, but all of those are just old cases with one more dose. In 6 that grew an oxide or a nitride, it grew no metal, but nothing else either. For 7 precursors, its temperatures of decomposition were a mean 219 K from the published ones (42% of the absolute temperature; +162 K with its sign), or 120 K (23%; +40 K) if their carbon can become graphite, against 85 K for guessing their median. Many of the published ones are only upper bounds, and one is disputed. On the old cases, which are no test of the changes, it grew the metal in 19 of the 24 that did (RPBE in 4, and rev-vdW-DF2 in 2 if every adsorbate crowds every other), and wrongly in 3 of the 11 that didn't. It was off by 78 K (16%; +58 K) in 18 lowest reported temperatures of growth, against 47 K for guessing, and by 267 K (50%; +255 K) in 8 of decomposition, or 126 K (24%; +37 K) with graphite, against 86 K. Temperatures outside 50 to 650 °C count as those ends, and without graphite 9 of the 15 precursors didn't decompose below 650 °C. Most of the processes that grew the metal burn the ligands of Ru, Rh or Ir, and none confirms the model's growth from a chloride, or of a silicide or an aluminide. The model also missed our pass mark on published processes for Co, Cu, Ni, Pt, W and four nitrides, with no silicide or aluminide among them. They were listed beforehand, but the model was then changed after runs on closely related cycles, and a few weren't calculated. In rev-vdW-DF2 it grew the metal in 13 of 15 that did (7 if every adsorbate crowds every other, and 4 in RPBE), though two of those were only a Cu precursor's own decomposition. The count stayed at 13 until more of nitrogen's steps were added, which made it 14, but that came after these results had been seen, so the gain is no test. It grew the metal in just 2 of 12 more that had been set aside as poorer tests. It grew a conducting nitride in 2 of 10 that did, and only from 450 °C. Of 28 that gave an oxide, another nitride or nothing, it wrongly grew the conductor in 11 (4 with that crowding), and nothing in 14. With O₂ or O₃ as the only co-reactant, all 12 processes of Co, Cu, Ni and W really gave oxides, but it gave the metal in 7. It was off by a mean 122 K (23% of the absolute temperature; +89 K with its sign) in 11 lowest reported temperatures of growth, most of all on the nitrides, against 79 K for guessing their median. In 11 temperatures of decomposition, many only bounds and none on Cu or Ni, it was off by 264 K (51%; +264 K), or 135 K (26%; +84 K) with graphite, against 66 K. Those figures count as 650 °C the 2 that didn't grow below that, and the 7 that didn't decompose (1 with graphite)."], "members": [{"member": "Al(C2H5)3", "note": "Any metal from the precursor by itself grows at this compound face's rates, though it would soon cover the face, so such growth may be false. The precursor's carbon has no sink in the model's main runs, so any that stays shuts the face, and limits the growth by assumption. A lack of deposition by the precursor alone, or a window's upper end, is therefore no sign that it's stable. In the other limit, if its carbon can also become graphite with no barrier, which may be too easy, the precursor alone still stops up to 650 °C in rev-vdW-DF2. Other residues, or fragments that don't reach bare C, can still shut the face, so that is no sign of stability either.", "rev-vdW-DF2": 0.0, "r²SCAN+rVV10": 0.0, "optB88-vdW": 0.0, "RPBE": 0.0}, {"member": "Al(CH3)2Cl and then H2", "note": "With shared crowding, 200 K. Any metal from the precursor by itself grows at this compound face's rates, though it would soon cover the face, so such growth may be false. The precursor's carbon has no sink in the model's main runs, so any that stays shuts the face, and limits the growth by assumption. A lack of deposition by the precursor alone, or a window's upper end, is therefore no sign that it's stable. In the other limit, if its carbon can also become graphite with no barrier, which may be too easy, the precursor alone still stops up to 650 °C in rev-vdW-DF2. Other residues, or fragments that don't reach bare C, can still shut the face, so that is no sign of stability either. No calculated solid limits how fast AlHCl2 can leave, so that volatility is assumed.", "rev-vdW-DF2": 0.0, "r²SCAN+rVV10": 0.0, "RPBE": 125.0}, {"member": "Al(CH3)3", "note": "Any metal from the precursor by itself grows at this compound face's rates, though it would soon cover the face, so such growth may be false. The precursor's carbon has no sink in the model's main runs, so any that stays shuts the face, and limits the growth by assumption. A lack of deposition by the precursor alone, or a window's upper end, is therefore no sign that it's stable. In the other limit, if its carbon can also become graphite with no barrier, which may be too easy, the precursor alone still stops up to 650 °C in rev-vdW-DF2. Other residues, or fragments that don't reach bare C, can still shut the face, so that is no sign of stability either.", "rev-vdW-DF2": 0.0, "r²SCAN+rVV10": 0.0, "optB88-vdW": 0.0, "RPBE": 0.0}, {"member": "Al(CH3)3 and then H2", "note": "Any metal from the precursor by itself grows at this compound face's rates, though it would soon cover the face, so such growth may be false. The precursor's carbon has no sink in the model's main runs, so any that stays shuts the face, and limits the growth by assumption. A lack of deposition by the precursor alone, or a window's upper end, is therefore no sign that it's stable. In the other limit, if its carbon can also become graphite with no barrier, which may be too easy, the precursor alone still stops up to 650 °C in rev-vdW-DF2. Other residues, or fragments that don't reach bare C, can still shut the face, so that is no sign of stability either.", "rev-vdW-DF2": 0.0, "r²SCAN+rVV10": 0.0, "optB88-vdW": 0.0, "RPBE": 0.0}, {"member": "Al(CH3CH(CH2)CH3)3", "note": "Any metal from the precursor by itself grows at this compound face's rates, though it would soon cover the face, so such growth may be false. The precursor's carbon has no sink in the model's main runs, so any that stays shuts the face, and limits the growth by assumption. A lack of deposition by the precursor alone, or a window's upper end, is therefore no sign that it's stable. In the other limit, if its carbon can also become graphite with no barrier, which may be too easy, the precursor alone still stops up to 650 °C in rev-vdW-DF2. Other residues, or fragments that don't reach bare C, can still shut the face, so that is no sign of stability either.", "rev-vdW-DF2": 0.0, "r²SCAN+rVV10": 0.0, "optB88-vdW": 0.0, "RPBE": 0.0}, {"member": "Al(N(CH3)2)3 and then H2", "note": "With shared crowding, 0 K. At 350 °C rev-vdW-DF2 favours solid C after Ir(acac)(CO)2, by 1.04 eV an atom; and C after Al(N(CH3)2)3, by 1.20 eV an atom. The model keeps such atoms on top, for another dose to remove, so a real film may be less pure, or that solid. Any metal from the precursor by itself grows at this compound face's rates, though it would soon cover the face, so such growth may be false. The precursor's carbon has no sink in the model's main runs, so any that stays shuts the face, and limits the growth by assumption. A lack of deposition by the precursor alone, or a window's upper end, is therefore no sign that it's stable. In the other limit, if its carbon can also become graphite with no barrier, which may be too easy, the precursor alone still stops up to 650 °C in rev-vdW-DF2. Other residues, or fragments that don't reach bare C, can still shut the face, so that is no sign of stability either. At 300 °C in r²SCAN+rVV10, where no growth is given, Ir starts to deposit within 200 more cycles, though perhaps not as the pure film. A functional was run so long at one temperature at most, so growth may start late at others too. At 225 to 250 and 300 °C in rev-vdW-DF2; 275, 325 and 375 °C in r²SCAN+rVV10; 250 to 275 °C in optB88-vdW the cycles don't settle, but swing, and their mean is given. Such swings need the model's uniform layer, and may not be real.", "rev-vdW-DF2": 50.0, "r²SCAN+rVV10": 0.0, "optB88-vdW": 0.0, "RPBE": 0.0}, {"member": "AlCl3 and then H2", "note": "With shared crowding, 0 K. At 350 °C, in most or all of the last cycles, rev-vdW-DF2 favours solid C after Ir(acac)(CO)2, by 1.08 eV an atom; and C after AlCl3, by 1.09 eV an atom. The model keeps such atoms on top, for another dose to remove, so a real film may be less pure, or that solid. Any metal from the precursor by itself grows at this compound face's rates, though it would soon cover the face, so such growth may be false. The precursor's carbon has no sink in the model's main runs, so any that stays shuts the face, and limits the growth by assumption. A lack of deposition by the precursor alone, or a window's upper end, is therefore no sign that it's stable. In the other limit, if its carbon can also become graphite with no barrier, which may be too easy, the precursor alone still stops up to 650 °C in rev-vdW-DF2. Other residues, or fragments that don't reach bare C, can still shut the face, so that is no sign of stability either. At 325 to 400 °C in rev-vdW-DF2; 375 °C in r²SCAN+rVV10; 350 to 375 °C in optB88-vdW the cycles don't settle, but swing, and their mean is given. Such swings need the model's uniform layer, and may not be real.", "rev-vdW-DF2": 125.0, "r²SCAN+rVV10": 75.0, "optB88-vdW": 0.0, "RPBE": 0.0}, {"member": "AlH(CH3)2", "note": "Any metal from the precursor by itself grows at this compound face's rates, though it would soon cover the face, so such growth may be false. The precursor's carbon has no sink in the model's main runs, so any that stays shuts the face, and limits the growth by assumption. A lack of deposition by the precursor alone, or a window's upper end, is therefore no sign that it's stable. In the other limit, if its carbon can also become graphite with no barrier, which may be too easy, the precursor alone still stops up to 650 °C in rev-vdW-DF2. Other residues, or fragments that don't reach bare C, can still shut the face, so that is no sign of stability either.", "rev-vdW-DF2": 0.0, "r²SCAN+rVV10": 0.0, "optB88-vdW": 0.0, "RPBE": 0.0}, {"member": "AlH3(N(CH3)3)", "note": "Any metal from the precursor by itself grows at this compound face's rates, though it would soon cover the face, so such growth may be false. The precursor's carbon has no sink in the model's main runs, so any that stays shuts the face, and limits the growth by assumption. A lack of deposition by the precursor alone, or a window's upper end, is therefore no sign that it's stable. In the other limit, if its carbon can also become graphite with no barrier, which may be too easy, the precursor alone still stops up to 650 °C in rev-vdW-DF2. Other residues, or fragments that don't reach bare C, can still shut the face, so that is no sign of stability either.", "rev-vdW-DF2": 0.0, "r²SCAN+rVV10": 0.0, "optB88-vdW": 0.0, "RPBE": 0.0}, {"member": "AlI3 and then H2", "note": "At 275 °C rev-vdW-DF2 favours solid Al2O3 after Ir(acac)(CO)2, by 1.16 eV an atom; and C after AlI3, by 0.92 eV an atom. The model keeps such atoms on top, for another dose to remove, so a real film may be less pure, or that solid. Any metal from the precursor by itself grows at this compound face's rates, though it would soon cover the face, so such growth may be false. The precursor's carbon has no sink in the model's main runs, so any that stays shuts the face, and limits the growth by assumption. A lack of deposition by the precursor alone, or a window's upper end, is therefore no sign that it's stable. In the other limit, if its carbon can also become graphite with no barrier, which may be too easy, the precursor alone still stops up to 650 °C in rev-vdW-DF2. Other residues, or fragments that don't reach bare C, can still shut the face, so that is no sign of stability either. ", "r²SCAN+rVV10": 125.0, "optB88-vdW": 0.0}]}]}